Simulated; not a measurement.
{"series": "Adsorption of GeCl4 on α-Al₂O₃(0001)", "what_changes": "how the surface is ended", "about": "These values are gathered from the members' own records, and the series may have further members that aren't given here. A pair of members is compared in the methods that have both. The methods disagree on it if two put it in opposite orders, each by more than any stated margin, and it's otherwise too close to tell if one is within that margin. Signs are counted likewise. A percentage is null where the mean size is within the margin. Agreement between methods doesn't show that they're right.", "quantities": [{"quantity": "adsorption energy, in eV", "methods_and_checks": ["Plane-wave PAW DFT, with one adsorbate in a periodic slab's cell. A learned potential proposed the poses, r²SCAN+rVV10 relaxed the best, and the other functionals took its lowest structure, which they relaxed again on metals and left as it was elsewhere, so another form may be lower in them. Each value is for the lowest structure found in which the adsorbate stays whole, counted from the clean slab and the free adsorbate, and is negative for binding. A member that reacted in every start, or in effect in its lowest structure, is missing. Reactions weren't searched for and no barrier was calculated, so a member with no remark on a lower product may be only metastable too. Members can also differ in their cell, as each one's coverage shows, and unlike surfaces in their slab's thickness and in how fully they're ended."], "members": [{"member": "bare α-Al₂O₃(0001)", "note": "0.7 per nm²; Cl partly bonded to the surface's Al at 2.74 Å; the search also met a lower product of a reaction, at -1.97 eV in r²SCAN+rVV10; its class is unchecked against measurements", "r²SCAN+rVV10": -0.78, "rev-vdW-DF2": -0.66, "RPBE-D3": -0.62, "HSE06-D3": -0.95, "ωB97M-V": -0.81}, {"member": "fluorinated α-Al₂O₃(0001), with 15.3 bridging F per nm²", "note": "0.7 per nm²; no bond to the surface; its class is unchecked against measurements", "r²SCAN+rVV10": -0.34, "rev-vdW-DF2": -0.29, "RPBE-D3": -0.35, "HSE06-D3": -0.47, "ωB97M-V": -0.37}, {"member": "hydroxylated α-Al₂O₃(0001), with 15.3 bridging OH per nm²", "note": "0.7 per nm²; hydrogen-bonded; its class is unchecked against measurements", "r²SCAN+rVV10": -0.49, "rev-vdW-DF2": -0.43, "RPBE-D3": -0.52, "HSE06-D3": -0.61, "ωB97M-V": -0.53}], "agreement": {"margin": 0.05, "all methods": {"on_each_member's_sign": {"agree": 3, "disagree": 0}, "on_each_pair's_order": {"agree": 3, "disagree": 0}}, "rev-vdW-DF2 against r²SCAN+rVV10": {"on_each_member's_sign": {"agree": 3, "disagree": 0}, "on_each_pair's_order": {"agree": 3, "disagree": 0}, "mean_difference": 0.0767, "mean_absolute_difference_as_percent_of_the_mean_size": 14.3, "mean_absolute_difference_in_changes_between_members_as_percent_of_their_mean_size": 15.9}, "RPBE-D3 against r²SCAN+rVV10": {"on_each_member's_sign": {"agree": 3, "disagree": 0}, "on_each_pair's_order": {"agree": 3, "disagree": 0}, "mean_difference": 0.04, "mean_absolute_difference_as_percent_of_the_mean_size": 12.4, "mean_absolute_difference_in_changes_between_members_as_percent_of_their_mean_size": 43.2}, "HSE06-D3 against r²SCAN+rVV10": {"on_each_member's_sign": {"agree": 3, "disagree": 0}, "on_each_pair's_order": {"agree": 3, "disagree": 0}, "mean_difference": -0.14, "mean_absolute_difference_as_percent_of_the_mean_size": 26.1, "mean_absolute_difference_in_changes_between_members_as_percent_of_their_mean_size": 11.4}, "ωB97M-V against r²SCAN+rVV10": {"on_each_member's_sign": {"agree": 3, "disagree": 0}, "on_each_pair's_order": {"agree": 3, "disagree": 0}, "mean_difference": -0.0333, "mean_absolute_difference_as_percent_of_the_mean_size": 6.2, "mean_absolute_difference_in_changes_between_members_as_percent_of_their_mean_size": 2.3}}}]}